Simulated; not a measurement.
{"title": "Ordered monolayers of R–SH (R = 1H,1H,2H,2H-perfluorodecyl) on bare monoclinic ZrO₂(-111)", "method": "Plane-wave PAW DFT in VASP 6.6.1, at 0 K with no vibrations. rev-vdW-DF2 relaxed the structures, and r²SCAN+rVV10, optB88-vdW and BEEF-vdW are single points on those. The three vdW-DFs use VASP's recommended PAW datasets at 500 eV, and r²SCAN+rVV10 harder ones at 600 eV. The single points have real-space projectors, a dipole correction and on a metal a finer mesh of k-points than the relaxations. Smearing is Gaussian, of 0.15 eV on a metal and otherwise 0.03, and energies are extrapolated to none. At each density, rigid molecules with extended chains were packed from random starts, the learned potential PET-MAD-S with D3 relaxed and varied the best of those, and DFT relaxed the lowest few. The free molecule is the lowest of up to four conformers, with its chain extended. A second search on the potential began from the lowest arrangements of the heads and their protons that it had found with ethyl tails.", "known_errors": "This kind of calculation missed our marks against measured monolayers, each of which was compared at its measured density, or else at the one with the lowest energy per molecule. For 33 layers the change of work function was off by 0.5 to 0.6 eV (69 to 87%, by the functional), mostly too negative, which is about as poor as guessing one value. Only 8 of those were measured from a clean face, and there rev-vdW-DF2 was off by 0.4 eV (56%). The tilts of 22 were off by 23° (109%), mostly too large. The thicknesses of 13 were off by 18%, and the densities of 18 by 19%, both mostly too small. The energies are unchecked. A second, harder search of 55 random layers found a packing over 0.1 eV lower for 3 of them, by up to 0.3 eV (16%). It moved their changes of work function, which depend strongly on the packing, by about 0.14 eV (12%) on average, and by up to 1.6 eV. Finer k-points moved 16 layers' energies by at most 0.02 eV (0.3% on average). The layer is a perfect crystal with at most three molecules in its cell, on a flat face. So small a cell can space the heads unevenly, which overstates a layer's crowding. A real layer has disordered chains, domains and pinholes, and may rebuild the face, as thiolates do on Cu, Ag and Au by binding adatoms. The search started from the stated form of the head, with acidic protons free to move, so another form may be lower. No barrier to forming the layer, or to its falling apart, was calculated. The energies leave out the entropy that a gas loses on binding, and any solvent, so they don't by themselves say which density forms. ", "face": {"name": "bare monoclinic ZrO₂(-111)", "made": "The slab was cut from the bulk crystal, with 3 trilayers, of which the lowest is held. Its back is bare and relaxed. It keeps the lattice constants of r²SCAN+rVV10, and was relaxed again in each layer's own cell."}, "molecule": {"formula": "C₁₀H₅F₁₇S", "smiles": "SCCC(F)(F)C(F)(F)C(F)(F)C(F)(F)C(F)(F)C(F)(F)C(F)(F)C(F)(F)F", "R": "1H,1H,2H,2H-perfluorodecyl"}, "equation": "R–SH → RS* + H*", "notation": "* marks what is on the face, and a negative energy is downhill from the clean face and the gas. The H* is on one of the face's anions. A tilt is from the face's normal, and the thickness runs from the clean face's highest atom to each molecule's highest, both other than H, and is averaged over the cell's molecules. The change of work function is that of the vacuum level over the face, against that under the slab. It leaves out band bending.", "layers": [{"molecules_per_nm²": 3.38, "area_per_molecule_Å²": 29.6, "molecules_in_the_cell": 3, "k_points": "2×3", "energy_of_the_equation_per_molecule_eV": {"rev-vdW-DF2": -1.81, "r²SCAN+rVV10": -2.13, "optB88-vdW": -2.35, "BEEF-vdW": -1.65}, "energy_per_area_in_rev-vdW-DF2_eV_per_nm²": -6.1, "change_of_work_function_eV": {"rev-vdW-DF2": 0.4, "r²SCAN+rVV10": 0.45, "optB88-vdW": 0.42, "BEEF-vdW": 0.49}, "tilt_of_each_tail_degrees": [33, 35, 34], "thickness_Å": 12.8, "gauche_bonds_within_the_cell's_tails": 0, "each_molecule's_bonds_to_the_face_Å": ["S–Zr 2.65, S–Zr 3.00", "S–Zr 2.85", "S–Zr 2.81, S–Zr 2.83"], "packings_relaxed_with_the_potential": 477, "DFT's_other_packings_above_it_eV_per_molecule": [0.1, 0.16], "notes_on_the_results": {"doubts": ["Protons moved as it relaxed. In each cell the molecules have given 2 to the face, where by the equation they give 3. The values are of the relaxed structure."]}}, {"molecules_per_nm²": 2.25, "area_per_molecule_Å²": 44.3, "molecules_in_the_cell": 1, "k_points": "3×3", "energy_of_the_equation_per_molecule_eV": {"rev-vdW-DF2": -2.0, "r²SCAN+rVV10": -2.35, "optB88-vdW": -2.49, "BEEF-vdW": -1.7}, "energy_per_area_in_rev-vdW-DF2_eV_per_nm²": -4.5, "change_of_work_function_eV": {"rev-vdW-DF2": 0.56, "r²SCAN+rVV10": 0.62, "optB88-vdW": 0.58, "BEEF-vdW": 0.65}, "tilt_of_each_tail_degrees": [56], "thickness_Å": 9.3, "gauche_bonds_within_the_cell's_tails": 0, "each_molecule's_bonds_to_the_face_Å": ["S–Zr 2.61, S–Zr 2.92"], "packings_relaxed_with_the_potential": 216, "DFT's_other_packings_above_it_eV_per_molecule": [0.03, 0.04]}], "between_the_densities": {"molecules_per_nm²_with_the_lowest_energy_per_molecule": {"rev-vdW-DF2": 2.25, "r²SCAN+rVV10": 2.25, "optB88-vdW": 2.25, "BEEF-vdW": 2.25}, "one_density_is_within_0.05_eV_of_the_lowest_in_every_method": true, "energy_of_each_added_molecule_eV": {"from 2.25 to 3.38 per nm²": {"rev-vdW-DF2": -1.4, "r²SCAN+rVV10": -1.7, "optB88-vdW": -2.1, "BEEF-vdW": -1.6}}, "note": "An added molecule's energy is a small difference between two layers, which magnifies their errors several times."}, "structure_of_one_layer": {"molecules_per_nm²": 3.38, "cell_Å": [[6.989, 11.115, 0.0], [-5.65, 3.705, 0.0], [0.0, 0.0, 42.0]], "atoms_Å": ["O 2.35 6.94 1.00 held", "O -0.62 7.85 1.45 held", "O -1.21 4.24 1.54 held", "Zr -1.77 9.76 1.90 held", "O 2.58 4.36 1.93 held", "Zr -1.82 6.30 2.15 held", "Zr 0.66 3.83 2.43 held", "O -3.85 5.73 2.14 held", "Zr -5.06 4.06 2.43 held", "O 0.23 5.85 2.95 held", "O 0.11 9.67 3.15 held", "O 2.94 6.80 3.50 held", "O -1.88 6.67 4.15", "O 1.06 3.93 4.54", "O -5.41 4.01 4.75", "Zr -0.11 5.78 5.07", "O -1.40 4.17 5.21", "Zr 0.39 9.72 5.34", "Zr 2.96 7.29 5.51", "O -1.56 9.14 5.61", "Zr -2.84 7.55 5.81", "O -3.86 5.58 6.09", "O 1.66 5.70 6.36", "O -1.10 6.61 6.68", "O 0.44 10.21 7.40", "O 3.30 7.40 7.68", "O -3.23 7.45 7.91", "Zr -4.15 5.49 8.24", "O -5.41 3.87 8.40", "Zr 2.06 5.78 8.50", "Zr -1.10 7.00 8.71", "O 0.16 5.17 9.02", "Zr -0.63 11.03 9.01", "O -1.56 9.01 8.99", "O -2.36 5.43 9.29", "O 0.37 2.56 9.96", "O -3.97 3.23 1.00 held", "O 5.70 11.56 1.45 held", "O -0.54 11.65 1.54 held", "Zr -2.44 2.35 1.90 held", "O 3.25 11.77 1.93 held", "Zr 4.50 10.01 2.15 held", "Zr 1.33 11.24 2.43 held", "O 2.47 9.44 2.14 held", "Zr 1.26 7.76 2.43 held", "O 0.90 13.26 2.95 held", "O -0.56 2.26 3.15 held", "O -3.38 3.10 3.50 held", "O 4.44 10.37 4.14", "O 1.72 11.33 4.52", "O 0.91 7.72 4.76", "Zr 0.57 13.18 5.05", "O 4.92 7.87 5.21", "Zr -0.28 2.32 5.33", "Zr -3.36 3.57 5.51", "O -2.22 1.71 5.61", "Zr 3.46 11.26 5.77", "O 2.45 9.29 6.09", "O 2.32 13.10 6.32", "O 5.19 10.29 6.64", "O -0.23 2.83 7.38", "O -3.00 3.63 7.65", "O 3.10 11.17 7.88", "Zr 2.17 9.20 8.27", "O 0.91 7.59 8.58", "Zr 2.76 13.18 8.50", "Zr 5.24 10.71 8.59", "O 0.85 12.63 9.09", "Zr -1.29 3.58 8.99", "O -2.19 1.53 9.06", "O 3.98 9.22 9.35", "O 1.08 10.01 9.98", "S 3.39 6.74 11.01", "C 3.17 8.11 12.20", "C 1.81 8.05 12.90", "C 1.92 8.31 14.39", "F 2.49 9.54 14.64", "F 2.74 7.36 14.97", "C 0.53 8.25 15.10", "F -0.02 7.03 14.80", "F -0.26 9.22 14.54", "C 0.53 8.41 16.66", "F 1.27 7.39 17.19", "F 1.11 9.60 16.97", "C -0.90 8.37 17.31", "F -1.51 7.20 16.95", "F -1.63 9.41 16.81", "C -0.91 8.47 18.88", "F -0.18 7.43 19.39", "F -0.31 9.65 19.23", "C -2.34 8.42 19.53", "F -3.08 9.46 19.05", "F -2.94 7.25 19.17", "C -2.34 8.50 21.09", "F -1.67 9.62 21.50", "F -1.70 7.40 21.60", "C -3.76 8.56 21.74", "F -4.52 7.51 21.35", "F -3.62 8.51 23.09", "F -4.40 9.70 21.42", "H 3.31 9.07 11.66", "H 4.00 8.01 12.92", "H 1.37 7.05 12.79", "H 1.10 8.77 12.46", "S -1.13 7.11 11.56", "C -2.90 6.93 11.98", "C -3.13 7.24 13.46", "C -4.59 7.12 13.85", "F -5.12 5.91 13.42", "F -5.35 8.11 13.25", "C -4.76 7.20 15.40", "F -4.18 8.37 15.81", "F -4.06 6.15 15.93", "C -6.22 7.14 15.99", "F -6.95 8.16 15.45", "F -6.78 5.95 15.62", "C -6.27 7.26 17.56", "F -5.71 8.45 17.92", "F -5.53 6.24 18.09", "C -7.71 7.19 18.19", "F -8.45 8.21 17.68", "F -8.28 6.00 17.84", "C -7.73 7.29 19.76", "F -6.99 6.27 20.28", "F -7.16 8.48 20.13", "C -9.16 7.23 20.40", "F -9.74 6.04 20.09", "F -9.93 8.24 19.90", "C -9.19 7.37 21.96", "F -8.74 8.58 22.35", "F -10.47 7.23 22.37", "F -8.45 6.42 22.56", "H -3.14 5.89 11.75", "H -3.50 7.58 11.33", "H -2.81 8.27 13.70", "H -2.54 6.56 14.09", "S -3.39 3.32 10.87", "C -3.33 1.71 11.75", "C -3.56 1.85 13.25", "C -5.02 1.94 13.65", "F -5.70 0.80 13.25", "F -5.68 3.00 13.05", "C -5.15 2.10 15.20", "F -4.56 3.30 15.52", "F -4.43 1.09 15.77", "C -6.59 2.07 15.82", "F -7.32 3.09 15.26", "F -7.17 0.88 15.49", "C -6.61 2.24 17.39", "F -6.05 3.44 17.70", "F -5.86 1.24 17.93", "C -8.04 2.17 18.04", "F -8.79 3.19 17.52", "F -8.62 0.98 17.71", "C -8.05 2.30 19.61", "F -7.31 1.29 20.14", "F -7.48 3.49 19.95", "C -9.48 2.24 20.24", "F -10.06 1.04 19.94", "F -10.25 3.25 19.73", "C -9.53 2.39 21.80", "F -9.04 3.59 22.19", "F -10.83 2.30 22.19", "F -8.83 1.41 22.41", "H -2.34 1.27 11.59", "H -4.07 1.00 11.33", "H -3.04 2.74 13.64", "H -3.15 0.97 13.77", "H 1.53 10.51 10.68", "H 4.51 4.78 11.63", "H 0.29 1.92 10.70"]}, "run_times": ["rev-vdW-DF2 relaxation of a molecule in VASP, with the learned potential PET-MAD-S choosing the steps, 2 runs (33 atoms): 560 to 885 s each on 32 vCPUs (AMD EPYC).", "single points of a molecule in VASP, in rev-vdW-DF2, optB88-vdW, BEEF-vdW (33 atoms): 979 s on 32 vCPUs (AMD EPYC).", "single points of a molecule in VASP, in r²SCAN+rVV10 (33 atoms): 434 s on 32 vCPUs (AMD EPYC).", "search over packings with the learned potential PET-MAD-S and D3, 6 runs (99 to 171 atoms): 752 to 2,097 s each on 32 vCPUs (AMD EPYC, Intel Xeon).", "rev-vdW-DF2 relaxation in VASP, with the learned potential PET-MAD-S choosing the steps, 9 runs (69 to 171 atoms): 567 to 4,572 s each on 32 vCPUs (AMD EPYC, Intel Xeon).", "single points in VASP, in rev-vdW-DF2, optB88-vdW, BEEF-vdW, 3 runs (69 to 171 atoms): 479 to 2,867 s each on 32 vCPUs (AMD EPYC).", "single points in VASP, in r²SCAN+rVV10, 4 runs (36 to 171 atoms): 869 to 6,349 s each on 32 vCPUs (AMD EPYC).", "single points in VASP, in rev-vdW-DF2, with spin, 2 runs (69 to 171 atoms): 766 to 2,721 s each on 32 vCPUs (AMD EPYC, Intel Xeon).", "search over packings with the learned potential PET-MAD-S and D3, 6 runs (45 to 69 atoms): 152 to 457 s each on 16 vCPUs (AMD EPYC, Intel Xeon).", "rev-vdW-DF2 relaxation in VASP, with the learned potential PET-MAD-S choosing the steps, 2 runs (36 atoms): 517 to 1,107 s each on 16 vCPUs (AMD EPYC, Intel Xeon).", "single points in VASP, in rev-vdW-DF2, optB88-vdW, BEEF-vdW (36 atoms): 1,138 s on 16 vCPUs (AMD EPYC)."]}